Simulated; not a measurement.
{"material": "P-3m1 Ti₂O(01-11) on P-3m1 SrMg₂N₂(10-11)", "family": "metals on semiconductors and insulators", "design": {"substrate": "SrMg2N2", "film": "Ti2O", "fit": 1}, "method": "One abrupt interface between two stoichiometric slabs in vacuum, at 0 K, with the film strained to the substrate. Indices are on the axes of each space group's standard setting. Each crystal was relaxed beforehand in r²SCAN+rVV10 in VASP. The learned potential PET-MAD ranked its faces and endings, and with D3 chose the arrangement, and but for magnetic metals and some other magnets set the film's thinning and inner displacements and each slab's far face, which DFT holds as they are. r²SCAN+rVV10 in our DFT code (PAW, 480 eV, dipole correction) relaxed up to 6 Å on each side of the interface, and the same atoms of each slab alone, for up to three pairs of endings. The values are those of the pair with the highest work of separation less the cost of its two cuts, which is the potential's less what the bare slabs gain in DFT. Band edges are those of the unstrained bulk crystals in HSE06, plus any spin–orbit shift from r²SCAN in VASP, lined up by the atoms' potentials in each slab's middle, and followed to the interface along any field there.", "check_against_measurements": {"summary": "The barriers were compared with published measurements on 249 pairs, whatever face was measured and with a pair's two barriers related by its measured gap, and were 0.45 eV off for electrons and 0.53 for holes (root mean square), with the largest misses on wide gaps. Their differences between two substrates under one metal beat predicting none, though for electrons only narrowly without the gaps of over 5 eV, but those between two metals on one substrate didn't: they were 0.44 eV off against 0.38, though 70% of those measured at 0.2 eV or more had the right sign. The works were compared with those of 62 pairs, mostly from liquid drops on ceramics or glass and then raised by 28% (the median by which the solid metals' calculated surface energies exceed their liquids' measured surface tensions), and were 0.76 J/m² too high on average, most of all on nitrides, SiC and diamond, and their differences were worse than predicting none (1.04 against 0.54 J/m²). The dipole is unchecked. Where two metals' barriers were calculated to differ by 0.65 eV or more, the measured difference was typically a third of that, so a ranking of metals is the calculation's, and may not hold in real contacts. The 25 electron barriers that were calculated at 0.6 eV or less, with 1.5 eV or more for holes, were 0.5 eV too low on average. About a fifth of the library was added after this comparison: most of its magnets, ordered alloys and semimetals, every crystal of over 24 atoms, and those with Pr, Nd or a noble gas. Eleven electron barriers with those metals, seven of them Cr's, were then 0.77 eV off, or 0.43 without Cr on BN, which was 2.2 eV too low. Three more were stopped unfinished.", "properties": {"electron barrier": {"bar": "missed, with an error in a change of substrate of 0.63 eV, against a bar of 0.40 and 1.31 for predicting no change", "least_change_taken_as_resolved": "0.65 eV"}, "hole barrier": {"bar": "missed, with an error in a change of substrate of 0.80 eV, against a bar of 0.40 and 1.71 for predicting no change", "least_change_taken_as_resolved": "0.8 eV"}}, "failed": {"a barrier's change between two metals on one substrate": "an error of 0.44 eV, against a bar of 0.40 and 0.38 for predicting no change", "work of separation": "an error in a change of 1.04 J/m², against a bar of 0.45 and 0.54 for predicting no change"}}, "known_limit": "Against measurements of liquid metals on crystals with a gap, this method's works of separation did worse than predicting no change. They are those of ideal, clean faces, and can be many times the measured ones, above all on diamond, SiC and nitrides.", "warnings": ["Nothing tests how far the two crystals would react in time, or whether this interface could be grown. Other faces, endings or oxygen contents can give very different values."], "substrate": {"formula": "SrMg2N2", "space_group": "P-3m1", "lattice_lengths_A": [3.603, 3.603, 6.334], "face": "(10-11)", "cells_in_the_ending": 1, "outer_planes_before_relaxing": "Mg, SrN₂ at 0.8 Å, Mg at 1.7 Å, Mg at 2.8 Å", "on_the_relaxed_bare_face": "each element's outermost atom lies at a depth of 0.0 Å for Mg, 0.5 Å for Sr and 0.5 Å for N", "hse06_gap_eV": 2.95, "r2scan_rvv10_gap_without_spin_orbit_coupling_eV": 2.42, "spin_orbit_coupling_included": true, "bare_ionisation_energy_eV": 3.59, "bare_electron_affinity_eV": 0.65}, "film": {"formula": "Ti2O", "space_group": "P-3m1", "lattice_lengths_A": [2.948, 2.948, 4.814], "face": "(01-11)", "cells_in_the_ending": 1, "outer_planes_before_relaxing": "Ti₂O, Ti₂O at 2.4 Å", "on_the_relaxed_bare_face": "each element's outermost atom lies at a depth of 0.0 Å for O and 0.1 Å for Ti", "note": "The lattice lengths are the unstrained crystal's, and the bare levels the strained film's.", "bare_work_function_eV": 3.63}, "fit": "5 cells of Ti₂O(01-11) on 3 of SrMg₂N₂(10-11), with [5-4-13] along [1-10-1], in 76.3 Å² and 195 atoms; the film is strained by −0.8% and −4.2% in the plane and +1.3% along its normal", "values": {"electron_barrier_eV": 1.45, "hole_barrier_eV": 1.5, "work_of_separation_J_per_m2": 1.0, "shortest_distance_across_A": 1.93, "interface_dipole_eV": 1.54}, "standard_errors": {}, "definitions": {"electron_barrier_eV": "The substrate's conduction edge less the Fermi level.", "hole_barrier_eV": "The Fermi level less the substrate's valence edge.", "work_of_separation_J_per_m2": "The energy to part the interface into two relaxed slabs, with the film still strained.", "shortest_distance_across_A": "The shortest distance between an atom of the substrate and one of the film.", "interface_dipole_eV": "How far joining raises the film's levels against the substrate's, from where a common vacuum level puts them."}, "search": ["the learned potential PET-MAD, with D3's dispersion, relaxed 32 placings, and has a work of separation of 1.22 J/m² for this one", "SrMg₂N₂ ends, before relaxing and in one cell of its face, in Mg, SrN₂ at 0.8 Å, Mg at 1.7 Å, Mg at 2.8 Å", "Ti₂O ends, before relaxing and in one cell of its face, in Ti₂O, Ti₂O at 2.4 Å"], "other_endings": [], "bonding": "shortest distance across 1.93 Å (Ti–N, the film's atom first); contacts within 1.17 times their covalent radii and 0.7 Å of both atoms' shortest: Ti–N 1.3 per nm² at 1.93 Å, O–Mg 1.3 per nm² at 2.15 Å, Ti–Mg 3.9 per nm² at 2.78–3.42 Å, O–Sr 1.3 per nm² at 2.84 Å, Ti–Sr 7.9 per nm² at 3.23–3.89 Å", "structure": {"cell_A": [[-5.404, -7.061, 0.0], [5.404, -7.061, 0.0], [0.0, 0.0, 46.08]], "symbols": "Mg N Sr N Mg Mg N Sr N Mg Mg N Sr N Mg Mg N Sr N Mg Mg N Sr N Mg Mg N Sr N Mg Mg N Sr N Mg Mg N Sr N Mg Mg N Sr N Mg Mg N Sr N Mg Mg N Sr N Mg Mg N Sr N Mg Mg N Sr N Mg Mg N Sr N Mg Mg N Sr N Mg Mg N Sr N Mg Mg N Sr N Mg Mg N Sr N Mg Mg N Sr N Mg Mg N Sr N Mg Mg N Sr N Mg Ti O Ti Ti O Ti Ti O Ti Ti O Ti Ti O Ti Ti O Ti Ti O Ti Ti O Ti Ti O Ti Ti O Ti Ti O Ti Ti O Ti Ti O Ti Ti O Ti Ti O Ti Ti O Ti Ti O Ti Ti O Ti Ti O Ti Ti O Ti Ti O Ti Ti O Ti Ti O Ti Ti O Ti Ti O Ti Ti O Ti Ti O Ti Ti O Ti Ti O Ti Ti O Ti", "substrate_atoms": 105, "positions_from_the_learned_potential_A": [[-1.8, -4.28, 6.94], [-0.0, -3.34, 7.45], [3.61, -8.21, 7.4], [-1.8, -6.25, 7.85], [-0.0, -5.32, 8.53], [-0.0, -2.84, 9.53], [3.6, -8.95, 10.22], [-1.8, -6.93, 10.41], [-0.0, -4.83, 10.59], [-1.8, -3.88, 11.23], [3.6, -8.53, 12.36], [0.0, -0.51, 13.05], [0.0, -5.51, 13.19], [-1.8, -3.46, 13.34], [0.0, -2.5, 14.02], [-0.0, -0.09, 15.16], [0.0, -6.19, 15.84], [-1.8, -4.14, 15.99], [-0.0, -2.08, 16.14], [3.6, -8.18, 16.82], [-0.0, -5.78, 17.96], [-1.8, -4.81, 18.64], [0.0, -2.76, 18.79], [3.6, -7.76, 18.94], [-1.8, -6.8, 19.62], [-1.82, -4.39, 20.76], [-0.01, -3.45, 21.36], [3.6, -8.39, 21.58], [-1.82, -6.39, 21.77], [-0.01, -5.45, 22.39], [0.0, -2.97, 23.37], [3.61, -9.1, 24.13], [-1.7, -7.13, 24.54], [-0.05, -4.95, 24.43], [-1.63, -3.86, 25.13], [1.8, -4.28, 6.94], [-1.8, -10.4, 7.45], [-3.6, -8.21, 7.4], [1.8, -6.25, 7.85], [3.6, -5.32, 8.53], [-1.8, -9.9, 9.53], [-3.6, -8.95, 10.22], [1.8, -6.93, 10.41], [3.6, -4.83, 10.59], [1.8, -3.88, 11.23], [-3.6, -8.53, 12.36], [-1.8, -7.57, 13.05], [3.6, -5.51, 13.19], [1.8, -3.46, 13.34], [-1.8, -9.56, 14.02], [-1.8, -7.15, 15.16], [3.6, -6.19, 15.84], [1.8, -4.14, 15.99], [-1.8, -9.14, 16.14], [-3.6, -8.18, 16.82], [3.6, -5.78, 17.96], [1.8, -4.81, 18.64], [-1.8, -9.82, 18.79], [-3.6, -7.76, 18.94], [1.8, -6.8, 19.62], [1.81, -4.39, 20.75], [-1.8, -10.51, 21.39], [-3.59, -8.38, 21.57], [1.8, -6.4, 21.75], [3.61, -5.44, 22.45], [-1.84, -10.05, 23.46], [-3.62, -9.06, 24.05], [1.77, -7.05, 24.51], [3.55, -4.89, 24.49], [1.68, -3.98, 25.07], [-0.0, -11.35, 6.94], [1.8, -10.4, 7.45], [0.0, -8.21, 7.4], [-0.0, -13.31, 7.85], [-3.61, -5.32, 8.53], [1.8, -9.9, 9.53], [-0.0, -8.95, 10.22], [-0.0, -13.99, 10.41], [-3.6, -4.83, 10.59], [-0.0, -10.94, 11.23], [-0.0, -8.53, 12.36], [1.8, -7.57, 13.05], [-3.6, -5.51, 13.19], [-0.0, -10.52, 13.34], [1.8, -9.56, 14.02], [1.8, -7.15, 15.16], [-3.6, -6.19, 15.84], [0.0, -11.2, 15.99], [1.8, -9.14, 16.14], [0.0, -8.18, 16.82], [-3.6, -5.78, 17.96], [0.0, -11.87, 18.64], [1.8, -9.82, 18.79], [-0.0, -7.76, 18.94], [0.0, -13.86, 19.62], [0.0, -11.47, 20.77], [1.8, -10.54, 21.48], [-0.01, -8.44, 21.57], [0.02, -13.44, 21.78], [-3.59, -5.45, 22.45], [1.83, -9.98, 23.51], [-0.01, -9.12, 24.07], [-0.03, -0.18, 24.63], [-3.49, -4.95, 24.88], [-0.06, -11.01, 25.12], [0.44, -7.98, 39.03], [-1.0, -9.4, 39.14], [2.9, -9.4, 38.79], [-0.8, -9.4, 36.86], [3.09, -9.4, 36.69], [1.59, -8.0, 36.57], [3.43, -9.4, 34.57], [1.89, -7.99, 34.44], [0.37, -9.42, 34.31], [2.24, -7.97, 32.29], [0.71, -9.38, 32.18], [-0.82, -7.97, 32.03], [1.05, -9.35, 30.05], [-0.49, -7.94, 29.88], [3.42, -8.0, 29.77], [-0.22, -7.99, 27.8], [-1.78, -6.58, 27.37], [2.18, -9.37, 27.48], [0.44, -10.81, 39.03], [-1.0, -12.22, 39.14], [-2.51, -5.17, 38.79], [-0.8, -12.23, 36.86], [-2.32, -5.17, 36.69], [1.59, -10.82, 36.57], [-1.98, -5.17, 34.57], [1.89, -10.81, 34.44], [0.37, -12.25, 34.31], [2.24, -10.8, 32.29], [0.72, -12.22, 32.19], [-0.81, -10.8, 32.08], [1.06, -12.23, 30.05], [-0.45, -10.79, 30.01], [-2.05, -3.76, 29.6], [-0.22, -10.8, 27.99], [-1.73, -9.4, 27.64], [-3.39, -5.15, 26.83], [-4.96, -6.57, 39.03], [4.41, -7.99, 39.14], [-2.51, -7.99, 38.79], [4.6, -7.99, 36.86], [-2.32, -7.99, 36.69], [-3.82, -6.59, 36.57], [-1.98, -7.99, 34.57], [-3.51, -6.58, 34.44], [0.37, -0.95, 34.31], [-3.17, -6.56, 32.29], [0.71, -0.93, 32.18], [4.6, -6.58, 32.07], [-4.37, -8.02, 30.04], [4.95, -6.58, 29.97], [-2.04, -6.56, 29.62], [-0.22, -13.61, 27.91], [3.69, -5.15, 27.8], [-3.24, -7.99, 27.53], [0.44, -2.33, 39.03], [-1.0, -3.75, 39.14], [-2.51, -10.82, 38.79], [-0.8, -3.75, 36.86], [-2.32, -10.82, 36.69], [1.59, -2.35, 36.57], [-1.98, -10.81, 34.57], [-3.51, -9.4, 34.44], [0.37, -3.77, 34.31], [-3.17, -9.39, 32.29], [0.7, -3.75, 32.19], [-0.83, -2.35, 32.01], [0.99, -3.77, 30.05], [-0.5, -2.37, 29.87], [-1.99, -9.37, 29.81], [-0.26, -2.33, 27.79], [3.67, -7.96, 27.59], [2.27, -3.74, 27.75], [0.44, -5.16, 39.03], [-1.0, -6.57, 39.14], [2.9, -6.58, 38.79], [-0.8, -6.58, 36.86], [3.09, -6.58, 36.69], [1.59, -5.17, 36.57], [3.43, -6.58, 34.57], [1.89, -5.17, 34.44], [0.37, -6.6, 34.31], [2.24, -5.15, 32.29], [0.7, -6.56, 32.18], [-0.84, -5.16, 31.97], [1.01, -6.54, 30.03], [-0.53, -5.16, 29.77], [3.42, -5.16, 29.88], [-0.18, -5.17, 27.61], [-1.77, -3.78, 27.28], [2.25, -6.54, 27.68]], "relaxed_positions_A": [[-1.8, -4.28, 6.94], [-0.0, -3.34, 7.45], [3.61, -8.21, 7.4], [-1.8, -6.25, 7.85], [-0.0, -5.32, 8.53], [-0.0, -2.84, 9.53], [3.6, -8.95, 10.22], [-1.8, -6.93, 10.41], [-0.0, -4.83, 10.59], [-1.8, -3.88, 11.23], [3.6, -8.53, 12.36], [0.0, -0.51, 13.05], [0.0, -5.51, 13.19], [-1.8, -3.46, 13.34], [0.0, -2.5, 14.02], [0.0, -0.09, 15.16], [0.0, -6.19, 15.84], [-1.8, -4.14, 15.99], [0.0, -2.08, 16.14], [3.6, -8.18, 16.82], [0.0, -5.78, 17.96], [-1.8, -4.81, 18.64], [0.0, -2.76, 18.79], [3.6, -7.76, 18.94], [-1.8, -6.8, 19.62], [-1.8, -4.39, 20.75], [-0.0, -3.44, 21.35], [3.6, -8.38, 21.58], [-1.81, -6.39, 21.76], [-0.01, -5.45, 22.39], [0.01, -2.97, 23.36], [3.61, -9.09, 24.12], [-1.7, -7.12, 24.57], [-0.05, -4.93, 24.43], [-1.62, -3.83, 25.14], [1.8, -4.28, 6.94], [-1.8, -10.4, 7.45], [-3.6, -8.21, 7.4], [1.8, -6.25, 7.85], [3.6, -5.32, 8.53], [-1.8, -9.9, 9.53], [-3.6, -8.95, 10.22], [1.8, -6.93, 10.41], [3.6, -4.83, 10.59], [1.8, -3.88, 11.23], [-3.6, -8.53, 12.36], [-1.8, -7.57, 13.05], [3.6, -5.51, 13.19], [1.8, -3.46, 13.34], [-1.8, -9.56, 14.02], [-1.8, -7.15, 15.16], [3.6, -6.19, 15.84], [1.8, -4.14, 15.99], [-1.8, -9.14, 16.14], [-3.6, -8.18, 16.82], [3.6, -5.78, 17.96], [1.8, -4.81, 18.64], [-1.8, -9.82, 18.79], [-3.6, -7.76, 18.94], [1.8, -6.8, 19.62], [1.82, -4.39, 20.75], [-1.8, -10.5, 21.39], [-3.59, -8.4, 21.57], [1.81, -6.4, 21.75], [3.61, -5.44, 22.47], [-1.83, -10.04, 23.46], [-3.61, -9.07, 24.06], [1.75, -7.07, 24.54], [3.56, -4.88, 24.53], [1.68, -3.98, 25.05], [-0.0, -11.35, 6.94], [1.8, -10.4, 7.45], [0.0, -8.21, 7.4], [-0.0, -13.31, 7.85], [-3.61, -5.32, 8.53], [1.8, -9.9, 9.53], [-0.0, -8.95, 10.22], [-0.0, -13.99, 10.41], [-3.6, -4.83, 10.59], [-0.0, -10.94, 11.23], [0.0, -8.53, 12.36], [1.8, -7.57, 13.05], [-3.6, -5.51, 13.19], [0.0, -10.52, 13.34], [1.8, -9.56, 14.02], [1.8, -7.15, 15.16], [-3.6, -6.19, 15.84], [0.0, -11.2, 15.99], [1.8, -9.14, 16.14], [0.0, -8.18, 16.82], [-3.6, -5.78, 17.96], [0.0, -11.87, 18.64], [1.8, -9.82, 18.79], [0.0, -7.76, 18.94], [0.0, -13.86, 19.62], [-0.01, -11.46, 20.77], [1.81, -10.55, 21.47], [-0.01, -8.43, 21.57], [0.01, -13.44, 21.78], [-3.6, -5.46, 22.42], [1.82, -9.99, 23.5], [-0.0, -9.11, 24.07], [-0.01, -0.18, 24.66], [-3.5, -4.94, 24.92], [-0.05, -10.98, 25.14], [0.44, -7.99, 39.07], [-1.0, -9.4, 39.18], [2.9, -9.41, 38.84], [-0.81, -9.41, 36.9], [3.08, -9.41, 36.74], [1.58, -8.0, 36.61], [3.42, -9.41, 34.62], [1.89, -8.0, 34.49], [0.37, -9.43, 34.36], [2.23, -7.98, 32.34], [0.7, -9.38, 32.22], [-0.83, -7.97, 32.07], [1.05, -9.36, 30.1], [-0.5, -7.95, 29.93], [3.41, -8.0, 29.83], [-0.23, -8.0, 27.85], [-1.77, -6.61, 27.36], [2.18, -9.38, 27.56], [0.44, -10.81, 39.07], [-1.0, -12.23, 39.18], [-2.51, -5.17, 38.84], [-0.81, -12.23, 36.9], [-2.32, -5.17, 36.74], [1.58, -10.83, 36.61], [-1.98, -5.17, 34.62], [1.89, -10.82, 34.49], [0.37, -12.25, 34.36], [2.23, -10.8, 32.34], [0.71, -12.22, 32.23], [-0.81, -10.81, 32.13], [1.07, -12.23, 30.08], [-0.47, -10.8, 30.04], [-2.06, -3.76, 29.67], [-0.2, -10.83, 28.01], [-1.72, -9.44, 27.64], [-3.37, -5.17, 26.83], [-4.96, -6.57, 39.07], [4.4, -7.99, 39.18], [-2.51, -8.0, 38.84], [4.6, -7.99, 36.9], [-2.32, -8.0, 36.74], [-3.82, -6.59, 36.61], [-1.98, -7.99, 34.62], [-3.51, -6.58, 34.49], [0.37, -0.95, 34.36], [-3.17, -6.57, 32.34], [0.7, -0.94, 32.22], [4.59, -6.59, 32.12], [-4.36, -8.02, 30.09], [4.93, -6.59, 30.01], [-2.06, -6.56, 29.67], [-0.19, -13.61, 27.95], [3.68, -5.16, 27.83], [-3.25, -8.02, 27.57], [0.44, -2.34, 39.07], [-1.0, -3.75, 39.18], [-2.51, -10.82, 38.84], [-0.81, -3.76, 36.9], [-2.32, -10.82, 36.74], [1.58, -2.35, 36.61], [-1.98, -10.82, 34.62], [-3.51, -9.41, 34.49], [0.37, -3.78, 34.36], [-3.17, -9.39, 32.34], [0.69, -3.76, 32.22], [-0.84, -2.36, 32.07], [1.0, -3.78, 30.09], [-0.5, -2.37, 29.95], [-2.0, -9.38, 29.86], [-0.28, -2.34, 27.88], [3.68, -7.94, 27.59], [2.24, -3.77, 27.77], [0.44, -5.16, 39.07], [-1.0, -6.58, 39.18], [2.9, -6.58, 38.84], [-0.81, -6.58, 36.9], [3.08, -6.58, 36.74], [1.58, -5.18, 36.61], [3.42, -6.58, 34.62], [1.89, -5.17, 34.49], [0.37, -6.6, 34.36], [2.23, -5.15, 32.34], [0.69, -6.57, 32.21], [-0.85, -5.17, 32.03], [1.01, -6.54, 30.06], [-0.54, -5.17, 29.84], [3.41, -5.17, 29.92], [-0.2, -5.18, 27.64], [-1.75, -3.76, 27.28], [2.21, -6.55, 27.69]], "largest_force_eV_per_A": 0.044}, "run_times": ["structure search with the learned potential PET-MAD and D3 (195 atoms): 322 s on 16 vCPUs (AMD EPYC).", "r²SCAN+rVV10 potentials and edges of a bulk crystal in our DFT code (5 atoms): 6 s on 16 vCPUs (AMD EPYC).", "HSE06 band edges of a bulk crystal in our DFT code (5 atoms): 9 s on 16 vCPUs (Intel Xeon).", "r²SCAN+rVV10 relaxation of a slab in our DFT code, 3 runs (90 to 195 atoms): 59 to 792 s each on 16 vCPUs (AMD EPYC, Intel Xeon).", "r²SCAN+rVV10 single point of a slab in our DFT code, 3 runs (90 to 195 atoms): 67 to 1,158 s each on 16 vCPUs (Intel Xeon)."]}